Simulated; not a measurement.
{"material": "P-3m1 Nd₂O₂Se(01-11) on Pmn2₁ Cu₂CdSiS₄(010)", "family": "junctions of semiconductors and insulators", "design": {"substrate": "Cu2CdSiS4", "film": "Nd2O2Se", "fit": 1}, "method": "One abrupt interface between two stoichiometric slabs in vacuum, at 0 K, with the film strained to the substrate. Indices are on the axes of each space group's standard setting. Each crystal was relaxed beforehand in r²SCAN+rVV10 in VASP. The learned potential PET-MAD ranked its faces and endings, and with D3 chose the arrangement, and but for magnetic metals and some other magnets set the film's thinning and inner displacements and each slab's far face, which DFT holds as they are. r²SCAN+rVV10 in our DFT code (PAW, 480 eV, dipole correction) relaxed up to 6 Å on each side of the interface, and the same atoms of each slab alone, for up to three pairs of endings. The values are those of the pair with the highest work of separation less the cost of its two cuts, which is the potential's less what the bare slabs gain in DFT. Band edges are those of the unstrained bulk crystals in HSE06, plus any spin–orbit shift from r²SCAN in VASP, lined up by the atoms' potentials in each slab's middle, and followed to the interface along any field there.", "check_against_measurements": {"summary": "The valence offsets were compared with published measurements on 103 pairs, whatever face was measured, and the conduction offsets on 40, many of them derived from measured gaps. They were 0.91 and 0.93 eV off (root mean square). Half of the valence offsets were within 0.38 eV, but 19 missed by over 1 eV, and the worst by 3.9 eV. Sorted afterwards, those with a face that is said to be made neutral by a partly filled plane, or with a warning of a field, did no better than predicting no change, and those with a gap of over 6 eV were about 1.2 eV off. The work and the dipole are unchecked. About a fifth of the library was added after this comparison: most of its magnets, ordered alloys and semimetals, every crystal of over 24 atoms, and those with Pr, Nd or a noble gas.", "properties": {"valence offset": {"bar": "missed, with a mean error in a change of 0.92 eV, against a bar of 0.35 and 1.76 for predicting no change", "least_change_taken_as_resolved": "0.95 eV"}, "conduction offset": {"bar": "missed, with a mean error in a change of 0.70 eV, against a bar of 0.35 and 1.42 for predicting no change", "least_change_taken_as_resolved": "0.95 eV"}}}, "warnings": ["The 4f electrons of Nd are held in the core, as for a trivalent atom, by pslibrary's PAW files with an added f projector that was set by agreement with VASP.", "In real Nd₂O₂Se, 4f levels can lie inside this gap, which may then be narrower, and neither code has them.", "Nothing tests how far the two crystals would react in time, or whether this interface could be grown. Other faces, endings or oxygen contents can give very different values."], "substrate": {"formula": "Cu2CdSiS4", "space_group": "Pmn2_1", "lattice_lengths_A": [7.579, 6.415, 6.223], "face": "(010)", "cells_in_the_ending": 1, "outer_planes_before_relaxing": "Cu₂S₂, SiS at 0.9 Å, CdS at 1.2 Å", "on_the_relaxed_bare_face": "each element's outermost atom lies at a depth of 0.0 Å for S, 0.7 Å for Cu, 1.0 Å for Si and 1.3 Å for Cd", "hse06_gap_eV": 2.36, "r2scan_rvv10_gap_without_spin_orbit_coupling_eV": 1.44, "spin_orbit_coupling_included": true, "bare_ionisation_energy_eV": 5.95, "bare_electron_affinity_eV": 3.59}, "film": {"formula": "Nd2O2Se", "space_group": "P-3m1", "lattice_lengths_A": [3.991, 3.991, 7.023], "face": "(01-11)", "cells_in_the_ending": 1, "outer_planes_before_relaxing": "O, Nd₂Se at 0.9 Å, O at 1.8 Å", "on_the_relaxed_bare_face": "each element's outermost atom lies at a depth of 0.0 Å for O, 0.4 Å for Se and 0.5 Å for Nd", "note": "The lattice lengths are the unstrained crystal's, and the bare levels the strained film's.", "hse06_gap_eV": 2.98, "r2scan_rvv10_gap_without_spin_orbit_coupling_eV": 2.46, "spin_orbit_coupling_included": true, "bare_ionisation_energy_eV": 5.16, "bare_electron_affinity_eV": 2.18}, "fit": "3 cells of Nd₂O₂Se(01-11) on 2 of Cu₂CdSiS₄(010), with [1-101] along [101], in 94.3 Å² and 218 atoms; the film is strained by +4.0% and −3.2% in the plane and −0.4% along its normal", "values": {"valence_offset_eV": 0.48, "conduction_offset_eV": 1.1, "work_of_separation_J_per_m2": 0.49, "shortest_distance_across_A": 2.44, "interface_dipole_eV": -0.31, "alignment": "staggered (type II), with the lower conduction edge in Cu₂CdSiS₄ and the higher valence edge in Nd₂O₂Se"}, "standard_errors": {}, "definitions": {"valence_offset_eV": "The film's valence edge less the substrate's.", "conduction_offset_eV": "The film's conduction edge less the substrate's.", "work_of_separation_J_per_m2": "The energy to part the interface into two relaxed slabs, with the film still strained.", "shortest_distance_across_A": "The shortest distance between an atom of the substrate and one of the film.", "interface_dipole_eV": "How far joining raises the film's levels against the substrate's, from where a common vacuum level puts them."}, "search": ["the learned potential PET-MAD, with D3's dispersion, relaxed 32 placings, and has a work of separation of 0.58 J/m² for this one", "Cu₂CdSiS₄ ends, before relaxing and in one cell of its face, in Cu₂S₂, SiS at 0.9 Å, CdS at 1.2 Å", "Nd₂O₂Se ends, before relaxing and in one cell of its face, in O, Nd₂Se at 0.9 Å, O at 1.8 Å", "the potential has no spin, and was given La in place of Nd"], "other_endings": [], "bonding": "shortest distance across 2.44 Å (Se–Cu, the film's atom first); contacts within 1.17 times their covalent radii and 0.7 Å of both atoms' shortest: Se–Cu 1.1 per nm² at 2.44 Å, Nd–S 4.2 per nm² at 3.03–3.32 Å, Nd–Cu 2.1 per nm² at 3.62–3.88 Å", "structure": {"cell_A": [[6.223, 7.579, 0.0], [-6.223, 7.579, 0.0], [0.0, 0.0, 56.0]], "symbols": "S S Cu Cu S Si Cd S S Cd Si S Cu Cu S S S S Cu Cu S Si Cd S S Cd Si S Cu Cu S S S S Cu Cu S Si Cd S S Cd Si S Cu Cu S S S S Cu Cu S Si Cd S S Cd Si S Cu Cu S S S S Cu Cu S Si Cd S S Cd Si S Cu Cu S S S S Cu Cu S Si Cd S S Cd Si S Cu Cu S S S S Cu Cu S Si Cd S S Cd Si S Cu Cu S S S S Cu Cu S Si Cd S S Cd Si S Cu Cu S S O Nd Se Nd O O Nd Se Nd O O Nd Se Nd O O Nd Se Nd O O Nd Se Nd O O Nd Se Nd O O Nd Se Nd O O Nd Se Nd O O Nd Se Nd O O Nd Se Nd O O Nd Se Nd O O Nd Se Nd O O Nd Se Nd O O Nd Se Nd O O Nd Se Nd O O Nd Se Nd O O Nd Se Nd O O Nd Se Nd O", "substrate_atoms": 128, "positions_from_the_learned_potential_A": [[0.82, 1.71, 6.51], [0.82, 5.88, 6.51], [-3.33, 9.42, 7.25], [2.9, 5.73, 7.25], [-2.08, 7.58, 7.26], [-6.16, 7.58, 7.53], [0.12, 3.8, 7.76], [-2.46, 11.37, 7.92], [-5.64, 7.58, 9.64], [-3.09, 7.58, 9.67], [-3.07, 11.37, 9.97], [1.02, 3.79, 10.14], [0.01, 9.44, 10.82], [0.01, 13.31, 10.82], [-2.26, 9.65, 10.95], [3.96, 5.52, 10.95], [0.84, 1.7, 12.98], [0.84, 5.88, 12.98], [-3.11, 9.49, 13.08], [3.11, 5.67, 13.08], [-2.09, 7.58, 13.82], [-6.18, 7.58, 14.0], [0.02, 3.79, 14.19], [-2.52, 11.37, 14.26], [-5.63, 7.58, 16.07], [-3.09, 7.58, 16.14], [-3.07, 11.37, 16.33], [1.02, 3.79, 16.51], [-0.0, 9.46, 17.24], [-0.0, 13.28, 17.24], [-2.27, 9.67, 17.35], [3.95, 5.49, 17.35], [0.84, 1.7, 19.39], [0.84, 5.88, 19.39], [-3.11, 9.49, 19.5], [3.11, 5.67, 19.5], [-2.09, 7.58, 20.23], [-6.18, 7.58, 20.42], [0.02, 3.79, 20.6], [-2.52, 11.37, 20.67], [-5.63, 7.58, 22.48], [-3.09, 7.58, 22.56], [-3.07, 11.37, 22.74], [1.02, 3.79, 22.93], [-0.0, 9.46, 23.66], [-0.0, 13.28, 23.66], [-2.27, 9.67, 23.77], [3.95, 5.49, 23.77], [0.83, 1.73, 25.8], [0.85, 5.88, 25.79], [-3.13, 9.46, 25.89], [3.12, 5.64, 25.91], [-2.1, 7.55, 26.6], [-6.19, 7.59, 26.79], [-0.05, 3.83, 27.0], [-2.52, 11.33, 27.03], [-5.59, 7.66, 28.88], [-3.04, 7.59, 28.95], [-3.08, 11.4, 29.09], [1.01, 3.96, 29.37], [-0.2, 9.58, 29.62], [-0.16, 13.27, 29.53], [-2.35, 9.69, 30.17], [3.92, 5.54, 30.07], [0.82, 9.29, 6.51], [0.82, 13.46, 6.51], [2.9, 9.42, 7.25], [-3.33, 5.73, 7.25], [4.14, 7.58, 7.26], [0.07, 7.58, 7.53], [0.12, 11.38, 7.76], [-2.46, 3.79, 7.92], [0.58, 7.58, 9.64], [3.13, 7.58, 9.67], [-3.07, 3.79, 9.97], [1.02, 11.37, 10.14], [0.01, 1.86, 10.82], [0.01, 5.73, 10.82], [3.96, 9.65, 10.95], [-2.26, 5.52, 10.95], [0.84, 9.28, 12.98], [0.84, 13.46, 12.98], [3.11, 9.49, 13.08], [-3.11, 5.67, 13.08], [4.13, 7.58, 13.82], [0.04, 7.58, 14.0], [0.02, 11.37, 14.19], [-2.52, 3.79, 14.26], [0.59, 7.58, 16.07], [3.13, 7.58, 16.14], [-3.07, 3.79, 16.33], [1.02, 11.37, 16.51], [-0.0, 1.88, 17.24], [-0.0, 5.7, 17.24], [3.95, 9.67, 17.35], [-2.27, 5.49, 17.35], [0.84, 9.28, 19.39], [0.84, 13.46, 19.39], [3.11, 9.49, 19.5], [-3.11, 5.67, 19.5], [4.13, 7.58, 20.23], [0.04, 7.58, 20.42], [0.02, 11.37, 20.6], [-2.52, 3.79, 20.67], [0.59, 7.58, 22.48], [3.13, 7.58, 22.56], [-3.07, 3.79, 22.74], [1.02, 11.37, 22.93], [-0.0, 1.88, 23.66], [-0.0, 5.7, 23.66], [3.95, 9.67, 23.77], [-2.27, 5.49, 23.77], [0.81, 9.33, 25.8], [0.83, 13.43, 25.84], [3.09, 9.45, 25.89], [-3.11, 5.62, 25.91], [4.14, 7.56, 26.62], [0.03, 7.6, 26.77], [0.03, 11.36, 27.14], [-2.6, 3.73, 27.11], [0.62, 7.67, 28.82], [3.14, 7.67, 28.93], [-3.0, 3.81, 29.22], [1.06, 11.42, 29.6], [-0.13, 2.08, 29.54], [0.16, 5.92, 30.28], [3.99, 9.67, 30.25], [-2.12, 5.53, 30.05], [0.52, 10.25, 49.49], [2.59, 9.23, 48.97], [-3.63, 6.89, 49.07], [0.52, 12.28, 48.56], [2.6, 11.29, 47.79], [2.6, 8.7, 46.6], [0.52, 7.68, 45.83], [0.52, 13.03, 45.65], [2.6, 10.79, 45.48], [0.52, 9.76, 44.72], [0.52, 7.19, 43.4], [0.52, 13.77, 42.65], [2.6, 11.53, 42.51], [0.52, 9.28, 42.38], [2.6, 8.28, 41.63], [0.52, 13.29, 40.31], [-3.63, 4.71, 39.56], [0.52, 10.05, 39.42], [2.6, 7.81, 39.29], [-3.62, 6.81, 38.54], [2.6, 11.86, 37.16], [0.52, 10.81, 36.42], [2.59, 8.57, 36.28], [-3.63, 6.36, 36.07], [0.53, 12.91, 35.35], [0.54, 10.24, 34.14], [2.62, 9.35, 33.31], [4.71, 7.16, 33.02], [0.54, 12.42, 32.98], [2.59, 11.45, 32.61], [-1.55, 2.67, 49.49], [0.52, 1.65, 48.97], [0.52, 6.89, 49.07], [-1.55, 4.7, 48.56], [0.52, 3.71, 47.79], [0.52, 1.12, 46.6], [4.67, 7.68, 45.83], [-1.55, 5.45, 45.65], [0.52, 3.21, 45.48], [-1.55, 2.18, 44.72], [4.67, 7.19, 43.4], [-1.55, 6.19, 42.65], [0.52, 3.95, 42.51], [4.67, 9.28, 42.38], [0.52, 0.7, 41.63], [-1.55, 5.71, 40.31], [0.52, 4.71, 39.56], [-1.55, 2.47, 39.42], [-5.7, 7.81, 39.29], [0.52, 6.81, 38.54], [0.53, 4.29, 37.18], [-1.56, 3.25, 36.43], [0.52, 1.01, 36.3], [0.53, 6.35, 36.11], [-1.52, 5.38, 35.36], [-1.57, 2.75, 34.16], [0.52, 1.79, 33.36], [-3.66, 7.16, 32.98], [-1.58, 4.85, 32.98], [0.52, 3.87, 32.59], [-3.63, 10.25, 49.49], [-1.56, 9.23, 48.97], [4.67, 6.89, 49.07], [2.6, 4.7, 48.56], [-1.55, 11.29, 47.79], [-1.55, 8.7, 46.6], [-3.63, 7.68, 45.83], [2.6, 5.45, 45.65], [-1.55, 10.79, 45.48], [-3.62, 9.76, 44.72], [-3.62, 7.19, 43.4], [2.6, 6.19, 42.65], [-1.55, 11.53, 42.51], [-3.62, 9.28, 42.38], [-1.55, 8.28, 41.63], [2.6, 5.71, 40.31], [-1.55, 12.29, 39.56], [-3.63, 10.05, 39.42], [-1.55, 7.81, 39.29], [4.67, 6.81, 38.54], [-1.56, 11.86, 37.15], [2.6, 3.26, 36.41], [-1.55, 8.58, 36.28], [4.67, 6.36, 36.06], [2.57, 5.37, 35.32], [-3.62, 10.32, 34.14], [-1.57, 9.35, 33.33], [0.53, 7.2, 32.35], [2.61, 4.85, 32.93], [-1.52, 11.47, 32.67]], "relaxed_positions_A": [[0.82, 1.71, 6.51], [0.82, 5.88, 6.51], [-3.33, 9.42, 7.25], [2.9, 5.73, 7.25], [-2.08, 7.58, 7.26], [-6.16, 7.58, 7.53], [0.12, 3.8, 7.76], [-2.46, 11.37, 7.92], [-5.64, 7.58, 9.64], [-3.09, 7.58, 9.67], [-3.07, 11.37, 9.97], [1.02, 3.79, 10.14], [0.01, 9.44, 10.82], [0.01, 13.31, 10.82], [-2.26, 9.65, 10.95], [3.96, 5.52, 10.95], [0.84, 1.7, 12.98], [0.84, 5.88, 12.98], [-3.11, 9.49, 13.08], [3.11, 5.67, 13.08], [-2.09, 7.58, 13.82], [-6.18, 7.58, 14.0], [0.02, 3.79, 14.19], [-2.52, 11.37, 14.26], [-5.63, 7.58, 16.07], [-3.09, 7.58, 16.14], [-3.07, 11.37, 16.33], [1.02, 3.79, 16.51], [-0.0, 9.46, 17.24], [-0.0, 13.28, 17.24], [-2.27, 9.67, 17.35], [3.95, 5.49, 17.35], [0.84, 1.7, 19.39], [0.84, 5.88, 19.39], [-3.11, 9.49, 19.5], [3.11, 5.67, 19.5], [-2.09, 7.58, 20.23], [-6.18, 7.58, 20.42], [0.02, 3.79, 20.6], [-2.52, 11.37, 20.67], [-5.63, 7.58, 22.48], [-3.09, 7.58, 22.56], [-3.07, 11.37, 22.74], [1.02, 3.79, 22.93], [-0.0, 9.46, 23.66], [-0.0, 13.28, 23.66], [-2.27, 9.67, 23.77], [3.95, 5.49, 23.77], [0.82, 1.73, 25.81], [0.84, 5.88, 25.8], [-3.13, 9.45, 25.9], [3.11, 5.65, 25.92], [-2.11, 7.56, 26.66], [-6.19, 7.59, 26.8], [-0.04, 3.83, 27.04], [-2.5, 11.33, 27.04], [-5.59, 7.64, 28.88], [-3.05, 7.54, 29.05], [-3.07, 11.36, 29.1], [1.03, 3.93, 29.38], [-0.14, 9.57, 29.62], [-0.18, 13.27, 29.59], [-2.31, 9.66, 30.18], [3.9, 5.49, 30.12], [0.82, 9.29, 6.51], [0.82, 13.46, 6.51], [2.9, 9.42, 7.25], [-3.33, 5.73, 7.25], [4.14, 7.58, 7.26], [0.07, 7.58, 7.53], [0.12, 11.38, 7.76], [-2.46, 3.79, 7.92], [0.58, 7.58, 9.64], [3.13, 7.58, 9.67], [-3.07, 3.79, 9.97], [1.02, 11.37, 10.14], [0.01, 1.86, 10.82], [0.01, 5.73, 10.82], [3.96, 9.65, 10.95], [-2.26, 5.52, 10.95], [0.84, 9.28, 12.98], [0.84, 13.46, 12.98], [3.11, 9.49, 13.08], [-3.11, 5.67, 13.08], [4.13, 7.58, 13.82], [0.04, 7.58, 14.0], [0.02, 11.37, 14.19], [-2.52, 3.79, 14.26], [0.59, 7.58, 16.07], [3.13, 7.58, 16.14], [-3.07, 3.79, 16.33], [1.02, 11.37, 16.51], [-0.0, 1.88, 17.24], [-0.0, 5.7, 17.24], [3.95, 9.67, 17.35], [-2.27, 5.49, 17.35], [0.84, 9.28, 19.39], [0.84, 13.46, 19.39], [3.11, 9.49, 19.5], [-3.11, 5.67, 19.5], [4.13, 7.58, 20.23], [0.04, 7.58, 20.42], [0.02, 11.37, 20.6], [-2.52, 3.79, 20.67], [0.59, 7.58, 22.48], [3.13, 7.58, 22.56], [-3.07, 3.79, 22.74], [1.02, 11.37, 22.93], [-0.0, 1.88, 23.66], [-0.0, 5.7, 23.66], [3.95, 9.67, 23.77], [-2.27, 5.49, 23.77], [0.81, 9.31, 25.8], [0.83, 13.44, 25.83], [3.09, 9.45, 25.9], [-3.11, 5.64, 25.93], [4.13, 7.56, 26.64], [0.03, 7.59, 26.8], [0.05, 11.36, 27.15], [-2.59, 3.73, 27.12], [0.62, 7.62, 28.85], [3.14, 7.61, 28.98], [-3.0, 3.79, 29.24], [1.06, 11.43, 29.59], [-0.13, 2.06, 29.57], [0.23, 5.89, 30.4], [3.97, 9.64, 30.27], [-2.06, 5.48, 30.07], [0.54, 10.29, 49.33], [2.61, 9.27, 48.81], [-3.61, 6.93, 48.91], [0.54, 12.32, 48.39], [2.61, 11.33, 47.63], [2.61, 8.73, 46.44], [0.53, 7.72, 45.67], [0.54, 13.07, 45.48], [2.61, 10.82, 45.32], [0.54, 9.8, 44.56], [0.54, 7.23, 43.24], [0.54, 13.81, 42.49], [2.61, 11.56, 42.35], [0.54, 9.32, 42.21], [2.61, 8.32, 41.47], [0.54, 13.33, 40.15], [-3.61, 4.75, 39.4], [0.54, 10.09, 39.26], [2.61, 7.84, 39.13], [-3.61, 6.84, 38.38], [2.62, 11.87, 37.06], [0.54, 10.85, 36.34], [2.61, 8.6, 36.19], [-3.61, 6.38, 36.01], [0.55, 12.94, 35.31], [0.56, 10.25, 34.09], [2.64, 9.38, 33.3], [4.74, 7.18, 32.97], [0.55, 12.41, 33.03], [2.6, 11.47, 32.59], [-1.54, 2.71, 49.33], [0.53, 1.69, 48.81], [0.54, 6.93, 48.91], [-1.54, 4.74, 48.39], [0.54, 3.75, 47.63], [0.54, 1.15, 46.44], [4.68, 7.72, 45.67], [-1.54, 5.49, 45.48], [0.54, 3.24, 45.32], [-1.54, 2.22, 44.56], [4.69, 7.23, 43.24], [-1.54, 6.23, 42.49], [0.54, 3.98, 42.35], [4.69, 9.32, 42.21], [0.54, 0.74, 41.47], [-1.54, 5.75, 40.15], [0.54, 4.75, 39.4], [-1.54, 2.51, 39.26], [-5.69, 7.84, 39.13], [0.54, 6.84, 38.38], [0.54, 4.3, 37.07], [-1.54, 3.29, 36.35], [0.54, 1.04, 36.22], [0.54, 6.36, 36.04], [-1.52, 5.41, 35.3], [-1.55, 2.75, 34.11], [0.54, 1.82, 33.38], [-3.65, 7.19, 32.93], [-1.57, 4.83, 33.0], [0.53, 3.9, 32.55], [-3.61, 10.29, 49.33], [-1.54, 9.27, 48.81], [4.68, 6.93, 48.91], [2.61, 4.74, 48.39], [-1.54, 11.33, 47.63], [-1.54, 8.73, 46.44], [-3.61, 7.72, 45.67], [2.61, 5.49, 45.48], [-1.54, 10.82, 45.32], [-3.61, 9.8, 44.56], [-3.61, 7.23, 43.24], [2.61, 6.23, 42.49], [-1.54, 11.56, 42.35], [-3.61, 9.32, 42.21], [-1.54, 8.32, 41.47], [2.61, 5.75, 40.15], [-1.54, 12.33, 39.4], [-3.61, 10.09, 39.26], [-1.54, 7.84, 39.13], [4.69, 6.84, 38.38], [-1.54, 11.87, 37.06], [2.62, 3.3, 36.34], [-1.53, 8.6, 36.19], [4.69, 6.37, 36.0], [2.58, 5.4, 35.28], [-3.61, 10.34, 34.1], [-1.55, 9.39, 33.32], [0.55, 7.21, 32.43], [2.64, 4.84, 32.98], [-1.51, 11.49, 32.66]], "largest_force_eV_per_A": 0.062}, "run_times": ["structure search with the learned potential PET-MAD and D3 (218 atoms): 384 s on 16 vCPUs (AMD EPYC).", "r²SCAN+rVV10 potentials and edges of a bulk crystal in our DFT code, 2 runs (5 to 16 atoms): 5 to 8 s each on 16 vCPUs (AMD EPYC).", "HSE06 band edges of a bulk crystal in our DFT code (16 atoms): 22 s on 16 vCPUs (AMD EPYC).", "HSE06 band edges of a bulk crystal in our DFT code (5 atoms): 28 s on 16 vCPUs (AMD EPYC).", "r²SCAN+rVV10 relaxation of a slab in our DFT code, 3 runs (90 to 218 atoms): 111 to 1,931 s each on 16 vCPUs (Intel Xeon).", "r²SCAN+rVV10 single point of a slab in our DFT code, 3 runs (90 to 218 atoms): 47 to 428 s each on 16 vCPUs (Intel Xeon)."]}